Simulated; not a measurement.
{"property": "how strain changes a point defect's energies", "host": "4H-SiC", "formula": "SiC", "defect": "a vacancy of C paired with an interstitial H", "symbol": "v_C–H_i", "method": "Plane-wave PAW DFT, in a supercell of 400 sites with one k-point at Γ, Gaussian smearing of 0.01 eV and no symmetry, at 0 K and without vibrations, dispersion or spin–orbit coupling. Each charge starts from its own lowest site, structure and spin, which a search of many sites, rebonded shapes and random moves had found in r²SCAN and HSE06, without strain and with an older build. HSE06 relaxed the atoms to 0.005 eV/Å without strain, and to 0.01 at each strain of the series. DD-r²SCAN and r²SCAN each moved the atoms again, without strain. Each method has its own lattice and elastic constants, and its cutoff's middle is 510 eV in HSE06, 570 eV in DD-r²SCAN and 570 eV in r²SCAN. DD-r²SCAN is a dielectric-dependent global hybrid on r²SCAN, whose 15.1% of exact exchange is the inverse of r²SCAN's optical permittivity. G₀W₀ gives only the slope of the host's gap, on r²SCAN's orbitals and lattice and among 6×6×2 k-points. Each relaxed cell was searched for lower electronic states, with an open shell's net spin held. A strained one starts from the unstrained structure and magnetic order, so another form may come lower under strain. Dipoles come from the stress less the perfect supercell's, averaged over the defect's own symmetry. Charged formation energies have Kumagai and Oba's correction, with r²SCAN's static permittivity and its slope in the strain. Their dipoles take the band edge's own slope, in place of the program's estimated offset.", "known_error": "Against measurements, and as a share of their mean size, HSE06 missed the volumes of 12 dopants in Si, Ge, GaAs and diamond by 20% on average, the pressure shifts of 16 levels in Si, Ge, GaAs and InP by 19%, and the traceless dipoles of 6 defects in Si and diamond by 26%, with every clear sign right. Most of those levels' shifts are largely the band's own. No other host was checked, and so no oxide or nitride.", "definitions": "Strain and stress are positive in tension. The conventional cell's a lies along x and its b in the plane of x and y, and tensors are listed as xx, yy, zz, yz, xz and xy. The elastic dipole is minus the formation energy's slope in the strain, with the atoms' chemical potentials fixed. The relaxation volume is that energy's slope in the pressure, where 1 Å³ is 6.24 meV/GPa. It's the crystal's change of volume at a fixed number of sites. An atom's listed neighbours are only its nearest, and may leave out bonds that are over about a tenth longer. So these volumes and the series leave out the new site that a vacancy's atom may take elsewhere, which its formation volume and enthalpy would include. A charged defect's values depend on where its electrons go, and have the Fermi level tied to the valence band's top unless they name the conduction band. Where a strain splits either edge, dipoles and slopes take its mean, while the series takes the highest valence state and the lowest conduction one. Under biaxial strain the crystal is a film on the named plane with a free face, and under uniaxial stress a bar along the named direction with free sides, both by linear elasticity. Slopes are for the printed orientation under each equivalent plane or direction. The series takes at each sign the one that lowers the energy most, as if the defect could turn. Each charge is oriented and turned by itself, so the difference of two charges' printed slopes needn't be a level's. The values hold only for the printed form and its copies under the host's symmetry. Any form on an unlike site or along an unlike bond (basal instead of along c, or the reverse) wasn't strained, though it can lie close in energy and have slopes of the other sign.", "notes": ["By the search it can also take the charge -1, at which it wasn't strained.", "At a biaxial strain of -2% in HSE06, the charge +1 may have changed its form, as an atom moved 0.74 Å.", "At a biaxial strain of -1% in HSE06, the charge +1 may have changed its form, as an atom moved 0.74 Å.", "At a biaxial strain of +2% in HSE06, the charge +1 may have changed its form, as an atom moved 0.35 Å."], "host_crystal": {"space_group": "P6_3mc", "a_b_c_Å": {"HSE06": [3.073, 3.073, 10.056], "DD-r²SCAN": [3.069, 3.069, 10.048], "r²SCAN": [3.078, 3.078, 10.077]}, "volume_per_atom_Å3": {"HSE06": 10.28, "DD-r²SCAN": 10.25, "r²SCAN": 10.33}, "bulk_modulus_GPa": {"HSE06": 232, "DD-r²SCAN": 235, "r²SCAN": 227}, "elastic_constants_in_HSE06_GPa": {"C11": 528, "C12": 115, "C13": 57, "C33": 577, "C44": 171, "C66": 207}, "band_gap_eV": {"HSE06": 3.15, "DD-r²SCAN": 3.51, "r²SCAN": 2.61}, "gap_under_pressure_meV_per_GPa": {"HSE06": 2.3, "DD-r²SCAN": 3.0, "r²SCAN": 2.3, "G₀W₀": 4.4}, "dipole_to_add_per_unit_charge_for_the_conduction_band_in_HSE06_eV": [-2.6, -2.6, 6.8, 0.0, 0.0, 0.0]}, "states": [{"charge": 3, "net_spin_μB": 0, "structure_in_HSE06": {"point_group_within_0.1_Å": "m", "in_words": "One H has 1 Si at 1.79 Å, and lies 0.29 Å from a site of C, which in the perfect crystal has 4 neighbours at a mean 1.88 Å. The host's other largest moves are Si by 0.47 Å.", "nearest_atoms_Å": ["H 0.00 0.00 0.00", "Si 0.00 -1.72 0.48", "Si 0.00 0.20 -2.57"]}, "Bader_charges_and_volumes_in_HSE06": "H -0.62 e and 8.1 Å³; the perfect host's C -2.87 e and 16.3 Å³; the perfect host's Si +2.87 e and 4.3 Å³", "elastic_dipole_eV": {"HSE06": [9.1, 7.3, -1.8, 0.4, 0.0, 0.0], "DD-r²SCAN": [9.1, 7.2, -1.6, 0.4, 0.0, 0.0], "r²SCAN": [9.3, 7.6, -1.3, 0.3, 0.0, 0.0]}, "relaxation_volume_Å3": {"HSE06": 3.3, "DD-r²SCAN": 3.3, "r²SCAN": 3.6}, "relaxation_volume_with_the_Fermi_level_at_the_conduction_band_Å3": {"HSE06": 4.4, "DD-r²SCAN": 4.7, "r²SCAN": 4.7}, "slopes_of_the_formation_energy": {"meV_per_%_of_biaxial_strain": {"(0 0 1)": {"HSE06": -168, "DD-r²SCAN": -166, "r²SCAN": -171}}, "meV_per_%_of_strain_under_uniaxial_stress": {"[1 0 0]": {"HSE06": -78, "DD-r²SCAN": -78, "r²SCAN": -78}, "[1 1 0], [0 1 0]": {"HSE06": -61, "DD-r²SCAN": -61, "r²SCAN": -63}}}}, {"charge": 1, "net_spin_μB": 0, "structure_in_HSE06": {"point_group_within_0.1_Å": "m", "in_words": "One H lies between the sites, with 1 Si at 1.56 Å and 1 Si at 1.75 Å. A site of C, which in the perfect crystal has 4 neighbours at a mean 1.88 Å, is empty, with 4 Si at 1.88 to 2.13 Å from its middle.", "nearest_atoms_Å": ["H -0.32 0.18 -0.34", "Si 0.21 -0.12 -1.78", "Si -1.33 0.77 0.96", "Si 1.87 0.58 1.07", "Si 0.44 -1.91 1.07"]}, "Bader_charges_and_volumes_in_HSE06": "H -0.79 e and 6.5 Å³", "elastic_dipole_eV": {"HSE06": [2.6, -4.0, 6.3, -3.2, 5.6, -5.7], "DD-r²SCAN": [2.1, -3.9, 7.6, -3.3, 5.7, -5.2], "r²SCAN": [1.6, -3.3, 8.6, -3.1, 5.4, -4.3]}, "relaxation_volume_Å3": {"HSE06": 1.1, "DD-r²SCAN": 1.3, "r²SCAN": 1.6}, "relaxation_volume_with_the_Fermi_level_at_the_conduction_band_Å3": {"HSE06": 1.5, "DD-r²SCAN": 1.8, "r²SCAN": 2.0}, "slopes_of_the_formation_energy": {"meV_per_%_of_biaxial_strain": {"(0 0 1)": {"HSE06": 26, "DD-r²SCAN": 31, "r²SCAN": 32}}, "meV_per_%_of_strain_under_uniaxial_stress": {"[1 0 0], [0 1 0]": {"HSE06": -29, "DD-r²SCAN": -24, "r²SCAN": -17}, "[1 1 0]": {"HSE06": 90, "DD-r²SCAN": 85, "r²SCAN": 72}}}}, {"charge": 0, "net_spin_μB": 1, "structure_in_HSE06": {"point_group_within_0.04_Å": "m", "in_words": "One H lies between the sites, with 2 Si at 1.57 to 1.72 Å. A site of C, which in the perfect crystal has 4 neighbours at a mean 1.88 Å, is empty, with 2 Si at 1.80 Å and 2 Si at 1.98 to 2.04 Å from its middle. The largest moments, in μB, are 0.26 on Si and 0.16 on Si.", "nearest_atoms_Å": ["H -0.30 0.17 -0.30", "Si 0.25 -0.14 -1.74", "Si -1.32 0.76 0.95", "Si 1.80 0.53 0.99", "Si 0.45 -1.82 0.99"]}, "Bader_charges_and_volumes_in_HSE06": "H -0.79 e and 6.1 Å³", "elastic_dipole_eV": {"HSE06": [2.8, -7.6, 10.5, -0.9, 1.5, -9.1], "DD-r²SCAN": [3.3, -7.3, 10.5, -0.8, 1.4, -9.2], "r²SCAN": [3.6, -6.6, 9.8, -0.7, 1.2, -8.8]}, "relaxation_volume_Å3": {"HSE06": 1.4, "DD-r²SCAN": 1.5, "r²SCAN": 1.6}, "slopes_of_the_formation_energy": {"meV_per_%_of_biaxial_strain": {"(0 0 1)": {"HSE06": 69, "DD-r²SCAN": 59, "r²SCAN": 48}}, "meV_per_%_of_strain_under_uniaxial_stress": {"[1 0 0], [0 1 0]": {"HSE06": -36, "DD-r²SCAN": -40, "r²SCAN": -42}, "[1 1 0]": {"HSE06": 154, "DD-r²SCAN": 151, "r²SCAN": 141}}}}], "levels": [{"transition": "(+3/+1)", "above_the_valence_band_eV": {"HSE06": 0.82, "DD-r²SCAN": 0.95, "r²SCAN": 0.43}, "growth_of_its_distance_from_the_valence_band_meV_per_GPa": {"HSE06": -7, "DD-r²SCAN": -6, "r²SCAN": -6}, "growth_of_its_distance_from_the_conduction_band_meV_per_GPa": {"HSE06": 9, "DD-r²SCAN": 9, "r²SCAN": 8}}, {"transition": "(+1/0)", "above_the_valence_band_eV": {"HSE06": 2.03, "DD-r²SCAN": 2.13, "r²SCAN": 1.6}, "growth_of_its_distance_from_the_valence_band_meV_per_GPa": {"HSE06": 1, "DD-r²SCAN": 1, "r²SCAN": 0}, "growth_of_its_distance_from_the_conduction_band_meV_per_GPa": {"HSE06": 1, "DD-r²SCAN": 2, "r²SCAN": 2}}], "agreement_of_the_methods": "Each of the defect's volumes and slopes has 3 methods. Of the 16 that aren't close to zero, they agree on every sign, and their range is a median 12% of the largest size. They agree on the order of the charges' volumes.", "series_in_HSE06": {"hydrostatic_pressure": {"volume_change_%": [-1.5, 0.0, 1.5], "pressure_GPa": [3.6, 0.0, -3.38], "band_gap_eV": [3.153, 3.146, 3.138], "charge_+3": {"change_in_formation_energy_meV": [71, 0, -77], "the_same_at_the_conduction_band_meV": [91, 0, -101], "mean_distance_from_H_to_its_1_nearest_Si_Å": [1.836, 1.787, 1.751]}, "charge_+1": {"change_in_formation_energy_meV": [22, 0, -29], "the_same_at_the_conduction_band_meV": [28, 0, -37], "mean_distance_from_H_to_its_2_nearest_Si_Å": [1.642, 1.655, 1.672], "mean_distance_from_an_empty_site_of_C_to_its_neighbours_Å": [1.953, 1.97, 1.989]}, "charge_0": {"change_in_formation_energy_meV": [25, 0, -34], "mean_distance_from_H_to_its_2_nearest_Si_Å": [1.633, 1.645, 1.659], "mean_distance_from_an_empty_site_of_C_to_its_neighbours_Å": [1.886, 1.903, 1.92]}, "(+3/+1)_above_the_valence_band_eV": [0.8, 0.824, 0.848], "(+1/0)_above_the_valence_band_eV": [2.03, 2.026, 2.021]}, "biaxial_strain_on_(0 0 1)": {"strain_%": [-2.0, -1.0, 0.0, 1.0, 2.0], "stress_GPa": [-13.7, -6.58, 0.0, 6.06, 11.62], "volume_change_per_unit_strain": 1.8, "band_gap_eV": [2.986, 3.073, 3.146, 3.145, 3.042], "rise_of_the_valence_top_beyond_its_mean_slope_meV": [13, 3, 0, 64, 161], "charge_+3": {"change_in_formation_energy_meV": [320, 164, 0, 2, 73], "the_same_at_the_conduction_band_meV": [-160, -55, 0, -1, -239], "mean_distance_from_H_to_its_1_nearest_Si_Å": [1.964, 2.077, 1.787, 1.725, 1.687]}, "charge_+1": {"change_in_formation_energy_meV": [-277, -100, 0, 40, 23], "the_same_at_the_conduction_band_meV": [-437, -173, 0, 39, -81], "mean_distance_from_H_to_its_2_nearest_Si_Å": [1.856, 1.867, 1.655, 1.653, 1.694], "mean_distance_from_an_empty_site_of_C_to_its_neighbours_Å": [1.945, 1.969, 1.97, 1.99, 2.022]}, "charge_0": {"change_in_formation_energy_meV": [-255, -99, 0, 35, 12], "mean_distance_from_H_to_its_2_nearest_Si_Å": [1.702, 1.672, 1.645, 1.643, 1.666], "mean_distance_from_an_empty_site_of_C_to_its_neighbours_Å": [1.875, 1.889, 1.903, 1.922, 1.947]}, "(+3/+1)_above_the_valence_band_eV": [0.525, 0.692, 0.824, 0.843, 0.799], "(+1/0)_above_the_valence_band_eV": [2.048, 2.027, 2.026, 2.021, 2.015]}, "uniaxial_stress_along_[1 0 0]_unless_another_is_named": {"strain_%": [-1.0, 0.0, 1.0], "stress_GPa": [-5.12, 0.0, 4.87], "volume_change_per_unit_strain": 0.71, "band_gap_eV": [3.04, 3.146, 3.069], "rise_of_the_valence_top_beyond_its_mean_slope_meV": [55, 0, 50], "charge_+3": {"direction": ["[1 1 0]", null, "[1 0 0]"], "change_in_formation_energy_meV": [208, 0, 62], "the_same_at_the_conduction_band_meV": [-110, 0, -169], "mean_distance_from_H_to_its_1_nearest_Si_Å": [1.887, 1.787, 1.747]}, "charge_+1": {"direction": ["[1 1 0]", null, "[1 0 0]"], "change_in_formation_energy_meV": [-49, 0, -1], "the_same_at_the_conduction_band_meV": [-155, 0, -78], "mean_distance_from_H_to_its_2_nearest_Si_Å": [1.658, 1.655, 1.653], "mean_distance_from_an_empty_site_of_C_to_its_neighbours_Å": [1.961, 1.97, 1.976]}, "charge_0": {"direction": ["[1 1 0]", null, "[1 0 0]"], "change_in_formation_energy_meV": [-164, 0, -49], "mean_distance_from_H_to_its_2_nearest_Si_Å": [1.65, 1.645, 1.641], "mean_distance_from_an_empty_site_of_C_to_its_neighbours_Å": [1.896, 1.903, 1.909]}, "(+3/+1)_above_the_valence_band_eV": [0.696, 0.824, 0.793], "(+1/0)_above_the_valence_band_eV": [1.911, 2.026, 1.978]}}, "run_times": ["HSE06 relaxation and search for lower states of the perfect supercell, in the DFT code (400 atoms): 40 s on one H200.", "HSE06 relaxation and search for lower states, in the DFT code, 2 runs (400 atoms): 43 to 47 s each on one H200.", "HSE06 relaxations and searches for lower states under strain of the perfect supercell, in the DFT code, 2 runs (400 atoms): 72 to 78 s each on one H200.", "HSE06 relaxations and searches for lower states under strain of the perfect supercell, in the DFT code, 2 runs (400 atoms): 73 to 140 s each on one H100.", "HSE06 relaxations and searches for lower states under strain, in the DFT code, 2 runs (400 atoms): 283 to 289 s each on one H200.", "HSE06 relaxation and search for lower states, in the DFT code (400 atoms): 46 s on one H100.", "HSE06 relaxations and searches for lower states under strain, in the DFT code (400 atoms): 289 s on one H100.", "DD-r²SCAN relaxation and search for lower states of the perfect supercell, in the DFT code (400 atoms): 55 s on one H200.", "DD-r²SCAN relaxation and search for lower states, in the DFT code, 3 runs (400 atoms): 64 to 70 s each on one H100.", "r²SCAN relaxation and search for lower states of the perfect supercell, in the DFT code (400 atoms): 135 s on 16 vCPUs (AMD EPYC).", "r²SCAN relaxation and search for lower states, in the DFT code, 3 runs (400 atoms): 143 to 223 s each on 16 vCPUs (AMD EPYC)."]}